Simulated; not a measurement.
{"film": "amorphous In–Hf oxide (In:Hf = 5:1)", "defect": "an oxygen vacancy", "series": "Oxygen vacancies in amorphous In–Hf oxide (In:Hf = 5:1), from site to site", "method": "Plane-wave PAW DFT in our DFT code, at the one k-point (¼, ¼, ¼) and at the film's own fixed lattice. r²SCAN found the structures, with the middle of a smooth cutoff at 330 eV in the searches and then at 540 eV. HSE06, DD-PBE0 and HISS are single points at those structures, at 510 eV. DD-PBE0 has 1/ε∞ = 0.243 of exact exchange, by the film's calculated ε∞, and HISS is a double range-separated hybrid. An even number of electrons was relaxed without spin, and then tested for a lower magnetic state in r²SCAN, but in the hybrids only at saddles with a narrow gap. \"HSE06, relaxed\" is no single point, but has each structure converged again in HSE06. At each charge DFT relaxed starting structures about the site, and for a full shell that stayed there a learned potential proposed more. The lowest form at the site was taken, which needn't be the lowest in the cell. Where hops were searched, it then settled, step by step, into any lower minimum that it reaches with its electrons kept, either over less than 0.2 eV or, if that minimum is no hop away, by a way no higher than its lowest hop. Values are for the settled form unless they say otherwise. A vacancy lies at that O site of the perfect film which is left over when all O are matched to those by the least movement, so it can move while trapped electrons stay on some of the same metals. An ionised one often settles at another site, and its main level then includes that move. Annealing, which wasn't done, would let an ionised one find lower sites and the glass close up further about it, and so raise its levels. Where no other start held two electrons, some moved metals or an O by 1 to 3 Å to make room for them, and how fast such a form arises is unknown. A hop moves an O or H by over 1.5 Å to another site, or changes what an H is bonded to. It keeps any trapped electrons at every minimum and saddle on its way, and in r²SCAN has a barrier back of at least 0.15 eV. Its barrier is r²SCAN's highest saddle over the start, with no zero-point energy or correction for images. Where it has several, those within 0.1 eV of that one were tested too, and some lower ones, as where its prefactor is large. Its rate adds the waiting time over any of them that lengthens the wait by a quarter or more in some method. An untested one may still be the slowest. A rate is along that one way, and counts no time in any minimum but the start. A hop's end may fall further. A single hop may be undone, so these aren't the activation energies of diffusion. Climbing-image nudged elastic bands (NEBs) ran towards the likeliest neighbouring minima. A saddle was sought at each hump, and any that converged was relaxed down both sides, until saddles, or NEBs with no hump, joined the two ends, or a few rounds had run. The lowest hops found are given, with each sort of end in turn. Rates are from harmonic transition-state theory with quantum modes and no thermal expansion, times Skodje and Truhlar's tunnelling factor for a parabolic barrier. A prefactor is one saddle's rate divided by exp(−barrier/kT), so it includes the zero-point energy, which the barrier leaves out. Every method's rate has r²SCAN's prefactor, in which any other mode within 15 cm⁻¹ of zero counts as 15. The modes are the whole cell's, at the lower cutoff. Structures and charges are r²SCAN's. A metal counts as bonded to O and to H within 2.65 and 2.45 Å for In and 2.75 and 2.45 Å for Hf. A bond to O is broken or made if it passes that by 0.15 Å on both sides. Coordinates are in Å from the O, the vacant site, the H or the middle of two H.", "film's_making": "The film is modelled by 6 cubic and periodic cells of 155 atoms, with no surface and no hydrogen of their own. They're fully oxidised (In at +3, Hf at +4), so no cation dopes them, and they have no carriers. A learned potential cooled each from a melt, at 30 K/ps from 1,900 to 700 K, at no pressure. Its cations began mixed at random, and cells so small can't show whether they would separate. 5 more of this film's cells were dropped for beginning to crystallise. r²SCAN relaxed the cells to zero pressure, though a cube keeps a shear stress, mostly of 1 to 2 GPa, and aged them: it put a vacancy (neutral, and +2) or a proton at each O, or a hydride beside each metal atom, relaxed, undid that and relaxed again, and kept forms that were over 0.04 eV lower with no O–O or metal–metal bond. A wider search can still find lower ones. A sputtered or ALD film isn't made so, and its structure may differ.", "known_errors": "A random sample of defects was repeated, across some tens of amorphous oxides of In or Sn with various other cations. At the same structures, 55 r²SCAN barriers differed in VASP by 0.04 eV (root mean square; 5% of their mean). Against the RPA at the same structures, 227 barriers differed by 14% of their mean in r²SCAN, 8% in HSE06, 7% in DD-PBE0 and 18% in HISS (root mean squares). On average r²SCAN's were 7% lower, and HISS's 7% higher. The following tests are of the same methods in amorphous In–Ga–Zn oxides, and not in this film. At 34 sites r²SCAN's search was repeated with twice the effort and another seed. Of their 50 lowest barriers, 37 stayed within 0.05 eV. The rest moved by a median of 24%, and three several-fold, mostly as the defect began in another form. At the full cutoff and with opposite finite differences, 12 hops' r²SCAN prefactors moved by 0.08 of a decade (root mean square; 20%), but the harmonic approximation itself wasn't tested. Converged again in cells eight times as large, in r²SCAN at the lower cutoff, 61 barriers moved by 0.10 eV (root mean square; 12% of their mean), and most where the defect rearranges the film widely. Nine more had saddles whose filled level lay over r²SCAN's conduction edge or within 0.3 eV of it, and at least four of those ionised. Even with their electrons kept at the defect, the nine fell by 25% on average (17% in HSE06 at those structures), and two by over 75%. ", "lab_check": "Nothing that this method gives for defects in this film has been checked against measurements. Against six measured amorphous oxides with Sn or Mg, HSE06's gaps were on average 31% too narrow, and HISS's and DD-PBE0's 12 and 15% off (root mean squares). What follows is of the same method in oxides of In, Ga and Zn alone. We found no measured barrier or rate that is known to be this defect's, so these values are unchecked. Models of films' anneals and transistors' drift that were built on like calculations have missed their tests against measurements.", "cell": {"atoms": "In50 Hf10 O95", "side_Å": 12.62, "film's_density_g/cm³": 7.47}, "site": "cell 2, site 123 (In3Hf), an O that was chosen at random, apart from its cell's others, but its defect then led to a lower form of the cell, in which it needn't be a typical one", "charges": [{"charge": "+2", "start": {"vacant_O_site_in_the_perfect_film,_which_isn't_the_chosen_one": {"its_metals_(and_how_many_O_each_has)": "In at 2.14 Å (6 O), Hf at 2.18 Å (7 O), Hf at 2.21 Å (7 O), In at 2.25 Å (6 O)", "Bader_charge_e": -1.34, "electron's_potential_energy_over_the_mean_at_O_eV": 0.1}}, "search": "22 relaxations at neighbouring places, 31 NEBs and 33 saddles", "hops": [{"hop": "the vacancy moves", "saddles_on_the_way": 2, "film's_change": {"furthest_move": "O by 2.68 Å", "move_over_0.5_Å": "7 O and 3 In", "bonds_broken": "11 In–O", "bonds_made": "8 In–O and 1 Hf–O"}, "saddle": {"its_unstable_mode_moves_most": "O", "moving_O's_metals": "In at 2.00 Å (5 O), In at 2.05 Å (5 O), In at 2.09 Å (5 O)", "atoms_within_3.5_Å_of_the_moving_O_xyz": "O 0.00 0.00 0.00; In -0.80 -1.63 0.85; In -0.96 1.56 -0.93; In 1.74 -0.16 -1.13; O 0.94 1.61 -1.88; O 1.09 -1.51 1.91; O -2.75 1.03 0.15; O 1.40 -2.25 -1.50; O -0.65 1.57 2.62; O -2.62 -1.77 -0.14; Hf 1.02 0.23 3.04; O 1.85 1.84 2.05; O -2.05 -1.00 2.47; O 3.33 -0.49 0.12; O -0.51 3.32 0.21", "imaginary_wavenumber_cm⁻¹": 56}, "end": {"metals_about_the_emptied_site": "In5"}, "end_over_the_start_eV": {"r²SCAN": 0.45, "HSE06": 0.32, "DD-PBE0": 0.34, "HISS": 0.26, "HSE06, relaxed": 0.32}, "barrier_eV": {"r²SCAN": 0.77, "HSE06": 0.59, "DD-PBE0": 0.61, "HISS": 0.48, "HSE06, relaxed": 0.6}, "barrier's_range_across_methods": {"eV": 0.29, "percent_of_their_mean": 48}, "repeats": [{"method": "Exact exchange with RPA correlation in our DFT code, on r²SCAN's orbitals, with a screening cutoff of 200 eV and at the same k-point and structures. The program warns of so coarse a mesh, but in one InGaZnO₄ cell a 2×2×2 one moved a level and two barriers by under 0.01 eV (about 1% of a barrier).", "barrier_eV": 0.64}], "zero-point_change_eV": 0.09, "rates": {"100 °C": {"prefactor_THz": 0.006, "log10_of_the_rate_per_second": {"r²SCAN": -0.6, "HSE06": 1.8, "DD-PBE0": 1.5, "HISS": 3.3, "HSE06, relaxed": 1.6}, "range_in_decades": 3.9}, "250 °C": {"prefactor_THz": 0.0083, "log10_of_the_rate_per_second": {"r²SCAN": 2.5, "HSE06": 4.2, "DD-PBE0": 4.0, "HISS": 5.3, "HSE06, relaxed": 4.1}, "range_in_decades": 2.8}, "400 °C": {"prefactor_THz": 0.0095, "log10_of_the_rate_per_second": {"r²SCAN": 4.2, "HSE06": 5.5, "DD-PBE0": 5.4, "HISS": 6.4, "HSE06, relaxed": 5.5}, "range_in_decades": 2.2}}}, {"hop": "the vacancy moves", "saddles_on_the_way": 2, "film's_change": {"furthest_move": "O by 2.15 Å", "move_over_0.5_Å": "8 O and 1 In", "bonds_broken": "10 In–O and 1 Hf–O", "bonds_made": "6 In–O and 2 Hf–O"}, "saddle": {"its_unstable_mode_moves_most": "O", "moving_O's_metals": "In at 2.01 Å (6 O), In at 2.04 Å (5 O)", "atoms_within_3.5_Å_of_the_moving_O_xyz": "O 0.00 0.00 0.00; In 0.35 -1.40 -1.40; In -1.07 0.27 1.72; O 0.28 1.92 -1.71; In -1.69 1.70 -1.20; O -1.27 2.24 0.87; O 1.28 1.51 2.06; In 0.91 2.77 0.05; O 0.10 -1.38 2.57; O -1.79 -2.03 -1.16; O 2.04 -0.18 -2.21; O -2.90 -0.51 1.13; Hf 1.99 -0.35 2.44; O 1.54 -2.92 -0.05; O 3.25 -0.80 0.95", "imaginary_wavenumber_cm⁻¹": 151}, "end": {"metals_about_the_emptied_site": "In3Hf"}, "end_over_the_start_eV": {"r²SCAN": -0.28, "HSE06": -0.17, "DD-PBE0": -0.18, "HISS": -0.02, "HSE06, relaxed": -0.17}, "barrier_eV": {"r²SCAN": 0.81, "HSE06": 0.9, "DD-PBE0": 0.9, "HISS": 1.04, "HSE06, relaxed": 0.92}, "barrier's_range_across_methods": {"eV": 0.23, "percent_of_their_mean": 25}, "zero-point_change_eV": -0.02, "rates": {"100 °C": {"prefactor_THz": 9.3, "log10_of_the_rate_per_second": {"r²SCAN": 2.0, "HSE06": 0.8, "DD-PBE0": 0.8, "HISS": -1.1, "HSE06, relaxed": 0.5}, "range_in_decades": 3.1}, "250 °C": {"prefactor_THz": 8.5, "log10_of_the_rate_per_second": {"r²SCAN": 5.1, "HSE06": 4.3, "DD-PBE0": 4.3, "HISS": 2.9, "HSE06, relaxed": 4.0}, "range_in_decades": 2.2}, "400 °C": {"prefactor_THz": 8.1, "log10_of_the_rate_per_second": {"r²SCAN": 6.8, "HSE06": 6.2, "DD-PBE0": 6.2, "HISS": 5.1, "HSE06, relaxed": 6.0}, "range_in_decades": 1.7}}}, {"hop": "the vacancy moves", "saddles_on_the_way": 2, "film's_change": {"furthest_move": "O by 2.11 Å", "move_over_0.5_Å": "7 O and 5 In", "bonds_broken": "8 In–O", "bonds_made": "7 In–O and 2 Hf–O"}, "saddle": {"its_unstable_mode_moves_most": "O", "moving_O's_metals": "In at 2.17 Å (6 O), In at 2.23 Å (5 O), Hf at 2.46 Å (7 O), In at 2.60 Å (6 O)", "atoms_within_3.5_Å_of_the_moving_O_xyz": "O 0.00 0.00 0.00; In -1.09 0.61 -1.77; In -0.89 -1.37 1.53; Hf 0.68 1.32 1.96; In 2.21 -1.26 0.55; O 0.98 -0.94 2.29; O -1.37 0.57 2.22; O 2.47 0.82 0.90; In 2.20 1.53 -1.09; O 2.34 -0.84 -1.51; O 0.75 1.55 -2.54; O -2.56 1.66 -0.72; In 0.92 -2.16 -2.33; O -1.11 -1.86 -2.51; O -2.17 -2.66 0.65", "imaginary_wavenumber_cm⁻¹": 38}, "end": {"metals_about_the_emptied_site": "In3"}, "end_over_the_start_eV": {"r²SCAN": 0.59, "HSE06": 0.52, "DD-PBE0": 0.52, "HISS": 0.52, "HSE06, relaxed": 0.51}, "barrier_eV": {"r²SCAN": 0.86, "HSE06": 0.84, "DD-PBE0": 0.84, "HISS": 0.94, "HSE06, relaxed": 0.84}, "barrier's_range_across_methods": {"eV": 0.1, "percent_of_their_mean": 11}, "zero-point_change_eV": 0.03, "rates": {"100 °C": {"prefactor_THz": 0.12, "log10_of_the_rate_per_second": {"r²SCAN": -0.5, "HSE06": -0.3, "DD-PBE0": -0.3, "HISS": -1.6, "HSE06, relaxed": -0.3}, "range_in_decades": 1.3}, "250 °C": {"prefactor_THz": 0.13, "log10_of_the_rate_per_second": {"r²SCAN": 2.8, "HSE06": 3.0, "DD-PBE0": 3.0, "HISS": 2.1, "HSE06, relaxed": 3.0}, "range_in_decades": 0.9}, "400 °C": {"prefactor_THz": 0.13, "log10_of_the_rate_per_second": {"r²SCAN": 4.7, "HSE06": 4.8, "DD-PBE0": 4.8, "HISS": 4.1, "HSE06, relaxed": 4.8}, "range_in_decades": 0.7}}}]}, {"charge": "0", "start": {"vacant_O_site_in_the_perfect_film": {"its_metals_(and_how_many_O_each_has)": "In at 2.17 Å (6 O), In at 2.19 Å (6 O), Hf at 2.23 Å (7 O), In at 2.26 Å (6 O)", "Bader_charge_e": -1.32, "electron's_potential_energy_over_the_mean_at_O_eV": 0.1}, "trapped_electrons": {"of_the_highest_filled_level": "In with 3 O has 26% (and gains 0.83 e), In with 5 O has 10% (and gains 0.29 e)", "closest_of_those_metals": "In–In at 3.06 Å, against 3.87 in the perfect film"}}, "search": "15 relaxations at neighbouring places, 13 NEBs and 12 saddles", "ionising": "It can give electrons to the conduction band. In r²SCAN the lowest such way found has its top 0.03 eV over the start. That is only an upper bound, and has no rate, since the band lies well over its true edge at this k-point.", "hops": "None with a converged saddle and its electrons trapped all the way was found within about 3.5 eV, which doesn't show that there is none.", "notes": ["The search went on past any minimum in which its electrons stayed on the same two metals, or in the same lone pair of a Sn, Sb or Ge, and counted that as its own site."]}], "note_on_the_runs": "A run of rough relaxations has up to four, with the time of all and the steps of the longest.", "run_times": ["rough r²SCAN relaxations of a search, in our DFT code, 18 runs (154 atoms): 243 to 1,437 s each on 4 vCPUs (AMD EPYC, Intel Xeon).", "rough r²SCAN bands, with their saddles and descents, in our DFT code, 89 runs (154 atoms): 172 to 5,357 s each on 4 vCPUs (AMD EPYC, AMD EPYC 9755, Intel Xeon).", "r²SCAN saddle search and single point, in our DFT code, 4 runs (154 atoms): 248 to 861 s each on 8 vCPUs (AMD EPYC, Intel Xeon).", "single points in HSE06, DD-PBE0, HISS, with the search for lower states, in our DFT code, 6 runs (154 atoms): 42 to 72 s each on one H100.", "HSE06 saddle search and single point, in our DFT code, 3 runs (154 atoms): 27 to 41 s each on one H100.", "r²SCAN relaxation and single point, in our DFT code, 3 runs (154 atoms): 217 to 349 s each on 8 vCPUs (AMD EPYC).", "HSE06 relaxation and single point, in our DFT code, 3 runs (154 atoms): 24 to 32 s each on one H100.", "the whole cell's rough r²SCAN force constants, by finite differences, in our DFT code, 5 runs (154 atoms): 163 to 203 s each on one H100.", "single point with r²SCAN, then the RPA, in our DFT code, 2 runs (154 atoms): 84 to 86 s each on one H100.", "single points in r²SCAN, HSE06, DD-PBE0, HISS, with the search for lower states, in our DFT code, 2 runs (154 atoms): 52 to 53 s each on one H100."]}